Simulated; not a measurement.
{"material": "Pm-3m MgAu(111) on I4₁/a SrWO₄(001)", "family": "metals on semiconductors and insulators", "design": {"substrate": "SrWO4", "film": "MgAu", "fit": 1}, "method": "One abrupt interface between two stoichiometric slabs in vacuum, at 0 K, with the film strained to the substrate. Indices are on the axes of each space group's standard setting. Each crystal was relaxed beforehand in r²SCAN+rVV10 in VASP. The learned potential PET-MAD ranked its faces and endings, and with D3 chose the arrangement, and but for magnetic metals and some other magnets set the film's thinning and inner displacements and each slab's far face, which DFT holds as they are. r²SCAN+rVV10 in our DFT code (PAW, 480 eV, dipole correction) relaxed up to 6 Å on each side of the interface, and the same atoms of each slab alone, for up to three pairs of endings. The values are those of the pair with the highest work of separation less the cost of its two cuts, which is the potential's less what the bare slabs gain in DFT. Band edges are those of the unstrained bulk crystals in HSE06, plus any spin–orbit shift from r²SCAN in VASP, lined up by the atoms' potentials in each slab's middle, and followed to the interface along any field there.", "check_against_measurements": {"summary": "The barriers were compared with published measurements on 249 pairs, whatever face was measured and with a pair's two barriers related by its measured gap, and were 0.45 eV off for electrons and 0.53 for holes (root mean square), with the largest misses on wide gaps. Their differences between two substrates under one metal beat predicting none, though for electrons only narrowly without the gaps of over 5 eV, but those between two metals on one substrate didn't: they were 0.44 eV off against 0.38, though 70% of those measured at 0.2 eV or more had the right sign. The works were compared with those of 62 pairs, mostly from liquid drops on ceramics or glass and then raised by 28% (the median by which the solid metals' calculated surface energies exceed their liquids' measured surface tensions), and were 0.76 J/m² too high on average, most of all on nitrides, SiC and diamond, and their differences were worse than predicting none (1.04 against 0.54 J/m²). The dipole is unchecked. Where two metals' barriers were calculated to differ by 0.65 eV or more, the measured difference was typically a third of that, so a ranking of metals is the calculation's, and may not hold in real contacts. The 25 electron barriers that were calculated at 0.6 eV or less, with 1.5 eV or more for holes, were 0.5 eV too low on average. About a fifth of the library was added after this comparison: most of its magnets, ordered alloys and semimetals, every crystal of over 24 atoms, and those with Pr, Nd or a noble gas. Eleven electron barriers with those metals, seven of them Cr's, were then 0.77 eV off, or 0.43 without Cr on BN, which was 2.2 eV too low. Three more were stopped unfinished.", "properties": {"electron barrier": {"bar": "missed, with an error in a change of substrate of 0.63 eV, against a bar of 0.40 and 1.31 for predicting no change", "least_change_taken_as_resolved": "0.65 eV"}, "hole barrier": {"bar": "missed, with an error in a change of substrate of 0.80 eV, against a bar of 0.40 and 1.71 for predicting no change", "least_change_taken_as_resolved": "0.8 eV"}}, "failed": {"a barrier's change between two metals on one substrate": "an error of 0.44 eV, against a bar of 0.40 and 0.38 for predicting no change", "work of separation": "an error in a change of 1.04 J/m², against a bar of 0.45 and 0.54 for predicting no change"}}, "known_limit": "Against measurements of liquid metals on crystals with a gap, this method's works of separation did worse than predicting no change. They are those of ideal, clean faces, and can be many times the measured ones, above all on diamond, SiC and nitrides. Our DFT code often warns that a k-mesh, which is shifted off Γ, lacks the crystal's symmetry. For 107 bulk crystals with that warning, the HSE06 gaps were within 0.1 eV of VASP's. Its effect on the slabs is untested.", "warnings": ["Nothing tests how far the two crystals would react in time, or whether this interface could be grown. Other faces, endings or oxygen contents can give very different values."], "substrate": {"formula": "SrWO4", "space_group": "I4_1/a", "lattice_lengths_A": [5.406, 5.406, 11.843], "face": "(001)", "cells_in_the_ending": 1, "outer_planes_before_relaxing": "O₂, SrW at 1.0 Å, O₂ at 2.0 Å, O₂ at 3.0 Å", "on_the_relaxed_bare_face": "each element's outermost atom lies at a depth of 0.0 Å for O, 0.9 Å for Sr and 1.0 Å for W", "hse06_gap_eV": 5.95, "r2scan_rvv10_gap_without_spin_orbit_coupling_eV": 4.91, "spin_orbit_coupling_included": true, "bare_ionisation_energy_eV": 8.27, "bare_electron_affinity_eV": 2.32}, "film": {"formula": "MgAu", "space_group": "Pm-3m", "lattice_lengths_A": [3.253, 3.253, 3.253], "face": "(111)", "cells_in_the_ending": 1, "outer_planes_before_relaxing": "Mg, Au at 0.9 Å, Mg at 1.9 Å, Au at 2.8 Å", "on_the_relaxed_bare_face": "each element's outermost atom lies at a depth of 0.0 Å for Mg and 0.9 Å for Au", "note": "The lattice lengths are the unstrained crystal's, and the bare levels the strained film's.", "bare_work_function_eV": 3.49}, "fit": "5 cells of MgAu(111) on 3 of SrWO₄(001), with [1-21] along [110], in 87.7 Å² and 196 atoms; the film is strained by −0.3% and −4.1% in the plane and +1.8% along its normal", "values": {"electron_barrier_eV": 0.95, "hole_barrier_eV": 5.0, "work_of_separation_J_per_m2": 0.94, "shortest_distance_across_A": 1.96, "interface_dipole_eV": 0.22}, "standard_errors": {}, "definitions": {"electron_barrier_eV": "The substrate's conduction edge less the Fermi level.", "hole_barrier_eV": "The Fermi level less the substrate's valence edge.", "work_of_separation_J_per_m2": "The energy to part the interface into two relaxed slabs, with the film still strained.", "shortest_distance_across_A": "The shortest distance between an atom of the substrate and one of the film.", "interface_dipole_eV": "How far joining raises the film's levels against the substrate's, from where a common vacuum level puts them."}, "search": ["the learned potential PET-MAD, with D3's dispersion, relaxed 32 placings of 2 pairs of endings, and has a work of separation of 1.01 J/m² for this one", "SrWO₄ ends, before relaxing and in one cell of its face, in O₂, SrW at 1.0 Å, O₂ at 2.0 Å, O₂ at 3.0 Å", "MgAu ends, before relaxing and in one cell of its face, in Mg, Au at 0.9 Å, Mg at 1.9 Å, Au at 2.8 Å"], "other_endings": ["in the same DFT with MgAu ending in Au, Mg at 0.9 Å, Au at 1.9 Å, Mg at 2.8 Å, which ranks 0.14 J/m² behind: electron barrier 0.81 eV, hole barrier 5.13 eV, dipole +1.22 eV and work of separation 0.80 J/m², with a bare work function of 4.36 eV for MgAu and Mg–O nearest across (its joined cell's furthest atom, of Mg, moved 1.34 Å; less sure, for a rearranged joined cell)"], "bonding": "shortest distance across 1.96 Å (Mg–O, the film's atom first); contacts within 1.17 times their covalent radii and 0.7 Å of both atoms' shortest: Mg–O 6.8 per nm² at 1.96–2.19 Å, Au–W 1.1 per nm² at 2.92 Å, Au–Sr 2.3 per nm² at 3.53–3.81 Å", "structure": {"cell_A": [[5.406, 5.406, 0.0], [-10.812, 5.406, 0.0], [0.0, 0.0, 48.0]], "symbols": "O O Sr W O O O O Sr W O O O O Sr W O O O O Sr W O O O O Sr W O O O O Sr W O O O O Sr W O O O O Sr W O O O O Sr W O O O O Sr W O O O O Sr W O O O O Sr W O O O O Sr W O O O O Sr W O O O O Sr W O O O O Sr W O O O O Sr W O O O O Sr W O O O O Sr W O O O O Sr W O O O O Sr W O O Au Mg Au Mg Au Mg Au Mg Au Mg Au Mg Au Mg Au Mg Au Mg Au Mg Au Mg Au Mg Au Mg Au Mg Au Mg Au Mg Au Mg Au Mg Au Mg Au Mg Au Mg Au Mg Au Mg Au Mg Au Mg Au Mg Au Mg Au Mg Au Mg Au Mg Au Mg Au Mg Au Mg Au Mg Au Mg", "substrate_atoms": 126, "positions_from_the_learned_potential_A": [[-4.56, 9.64, 7.19], [-0.86, 6.59, 7.19], [-2.71, 8.11, 8.14], [-5.41, 5.41, 8.19], [-6.7, 4.53, 9.1], [-4.12, 6.28, 9.11], [-4.14, 8.92, 10.09], [-1.27, 7.3, 10.09], [-8.11, 5.41, 11.07], [-0.0, 8.11, 11.06], [-6.19, 3.96, 12.06], [-4.63, 6.86, 12.05], [-1.93, 6.84, 13.05], [-3.48, 9.38, 13.05], [-5.41, 5.41, 14.04], [-2.7, 8.11, 14.04], [-3.98, 7.33, 15.03], [-6.84, 3.48, 15.03], [-1.43, 6.18, 16.02], [-3.98, 10.04, 16.02], [-5.41, 8.11, 17.0], [-2.7, 5.41, 17.0], [-3.48, 6.68, 17.99], [-7.33, 4.13, 17.99], [-4.63, 9.54, 18.98], [-0.78, 6.68, 18.98], [-2.7, 8.11, 19.96], [-5.41, 5.41, 19.96], [-6.68, 4.63, 20.95], [-4.13, 6.18, 20.95], [-4.13, 8.9, 22.04], [-1.27, 7.32, 21.97], [-8.11, 5.42, 22.88], [-0.01, 8.11, 22.94], [-6.21, 3.95, 23.95], [-4.57, 6.91, 24.01], [-1.89, 6.76, 24.81], [-3.38, 9.5, 25.08], [-5.46, 5.37, 25.89], [-2.63, 8.04, 25.81], [-3.86, 7.2, 26.8], [-1.26, 8.58, 26.82], [0.85, 4.23, 7.19], [-6.26, 6.59, 7.19], [2.7, 2.7, 8.14], [5.4, 5.41, 8.19], [4.11, 4.53, 9.1], [-9.52, 6.28, 9.11], [1.27, 3.52, 10.09], [-6.68, 7.3, 10.09], [2.7, 5.41, 11.07], [-5.41, 8.11, 11.06], [-6.19, 9.36, 12.06], [0.78, 1.45, 12.05], [-7.33, 6.84, 13.05], [1.93, 3.98, 13.05], [0.0, 0.0, 14.04], [2.7, 2.7, 14.04], [1.43, 1.93, 15.03], [-6.84, 8.89, 15.03], [-6.84, 6.18, 16.02], [1.43, 4.63, 16.02], [0.0, 2.7, 17.0], [-8.11, 5.41, 17.0], [-8.89, 6.68, 17.99], [3.48, 4.13, 17.99], [0.78, 4.13, 18.98], [-6.18, 6.68, 18.98], [2.7, 2.7, 19.96], [0.0, 0.0, 19.96], [4.13, 4.63, 20.95], [-9.54, 6.18, 20.95], [1.27, 3.47, 22.05], [-6.67, 7.34, 22.02], [2.7, 5.41, 22.89], [-5.41, 8.13, 23.0], [-6.2, 9.41, 23.99], [0.81, 1.44, 24.04], [-7.18, 6.93, 24.91], [1.74, 3.95, 24.94], [-5.39, 10.75, 25.93], [2.66, 2.7, 25.83], [-9.14, 7.04, 26.88], [3.68, 3.72, 26.9], [-4.56, 4.23, 7.19], [-0.86, 1.18, 7.19], [-2.71, 2.7, 8.14], [-0.0, 5.41, 8.19], [-1.3, 4.53, 9.1], [1.29, 6.28, 9.11], [-4.14, 3.52, 10.09], [-1.27, 1.89, 10.09], [-2.71, 5.41, 11.07], [-0.0, 2.7, 11.06], [-0.78, 3.96, 12.06], [0.78, 6.86, 12.05], [-1.93, 1.43, 13.05], [-3.48, 3.98, 13.05], [0.0, 5.41, 14.04], [-2.7, 2.7, 14.04], [1.43, 7.33, 15.03], [-1.43, 3.48, 15.03], [-1.43, 0.78, 16.02], [-3.98, 4.63, 16.02], [0.0, 8.11, 17.0], [2.7, 5.41, 17.0], [1.93, 6.68, 17.99], [-1.93, 4.13, 17.99], [-4.63, 4.13, 18.98], [-0.78, 1.27, 18.98], [-2.7, 2.7, 19.96], [0.0, 5.41, 19.96], [-1.27, 4.63, 20.95], [1.27, 6.18, 20.95], [-4.14, 3.48, 21.98], [-1.25, 1.92, 22.06], [-2.72, 5.4, 22.84], [0.01, 2.7, 23.03], [-0.85, 3.93, 24.01], [0.82, 6.88, 23.96], [-1.98, 1.34, 25.09], [-3.48, 4.08, 24.95], [-0.01, 5.5, 25.86], [-2.71, 2.76, 25.88], [-4.08, 2.15, 26.87], [-1.41, 3.55, 26.86], [-1.87, 6.07, 40.81], [-1.12, 3.57, 40.18], [0.68, 5.38, 39.2], [-1.81, 6.13, 38.15], [-1.07, 3.62, 37.26], [0.75, 5.45, 36.31], [-1.74, 6.19, 35.35], [-1.02, 3.67, 34.39], [0.79, 5.49, 33.46], [-1.68, 6.26, 32.48], [-0.99, 3.72, 31.6], [0.81, 5.54, 30.58], [-1.59, 6.27, 29.62], [-0.95, 3.7, 28.81], [-5.11, 9.31, 40.81], [-4.37, 6.82, 40.18], [-2.56, 8.62, 39.2], [-5.06, 9.37, 38.15], [-4.32, 6.87, 37.26], [-2.49, 8.69, 36.31], [-4.99, 9.44, 35.35], [-4.27, 6.91, 34.39], [-2.43, 8.75, 33.43], [-4.92, 9.49, 32.46], [-4.14, 7.0, 31.54], [-2.37, 8.85, 30.51], [-4.83, 9.62, 29.49], [-4.12, 7.06, 28.77], [-6.19, 4.99, 40.81], [-0.04, 7.9, 40.18], [-3.64, 4.3, 39.2], [-6.14, 5.05, 38.15], [0.01, 7.95, 37.26], [-3.57, 4.37, 36.31], [-6.07, 5.11, 35.35], [0.06, 8.0, 34.39], [-3.52, 4.42, 33.39], [-6.0, 5.16, 32.44], [-5.29, 2.69, 31.4], [-3.49, 4.49, 30.47], [-6.0, 5.27, 29.43], [-5.32, 2.71, 28.47], [-2.95, 1.75, 40.81], [3.2, 4.65, 40.18], [-0.4, 1.06, 39.2], [-2.89, 1.8, 38.15], [3.25, 4.71, 37.26], [-0.33, 1.12, 36.31], [-2.82, 1.87, 35.35], [3.3, 4.75, 34.39], [-0.31, 1.15, 33.42], [-2.83, 1.91, 32.52], [3.35, 4.78, 31.61], [-0.26, 1.17, 30.57], [-2.74, 1.86, 29.76], [3.36, 4.68, 28.75], [1.38, 2.83, 40.81], [-8.69, 5.74, 40.18], [-6.89, 7.54, 39.2], [1.43, 2.89, 38.15], [-8.64, 5.79, 37.26], [-6.82, 7.61, 36.31], [1.5, 2.95, 35.35], [-8.59, 5.83, 34.39], [-6.75, 7.65, 33.42], [1.52, 2.97, 32.59], [-8.49, 5.93, 31.53], [-6.64, 7.73, 30.55], [1.53, 3.06, 29.88], [-8.53, 6.15, 28.67]], "relaxed_positions_A": [[-4.56, 9.64, 7.19], [-0.86, 6.59, 7.19], [-2.71, 8.11, 8.14], [-5.41, 5.41, 8.19], [-6.7, 4.53, 9.1], [-4.12, 6.28, 9.11], [-4.14, 8.92, 10.09], [-1.27, 7.3, 10.09], [-8.11, 5.41, 11.07], [-0.0, 8.11, 11.06], [-6.19, 3.96, 12.06], [-4.63, 6.86, 12.05], [-1.93, 6.84, 13.05], [-3.48, 9.38, 13.05], [-5.41, 5.41, 14.04], [-2.7, 8.11, 14.04], [-3.98, 7.33, 15.03], [-6.84, 3.48, 15.03], [-1.43, 6.18, 16.02], [-3.98, 10.04, 16.02], [-5.41, 8.11, 17.0], [-2.7, 5.41, 17.0], [-3.48, 6.68, 17.99], [-7.33, 4.13, 17.99], [-4.63, 9.54, 18.98], [-0.78, 6.68, 18.98], [-2.7, 8.11, 19.96], [-5.41, 5.41, 19.96], [-6.68, 4.63, 20.95], [-4.13, 6.18, 20.95], [-4.19, 8.91, 21.98], [-1.31, 7.31, 21.89], [-8.1, 5.41, 22.91], [-0.03, 8.07, 22.87], [-6.15, 3.96, 23.9], [-4.5, 6.91, 23.98], [-1.83, 6.86, 24.74], [-3.53, 9.45, 24.88], [-5.39, 5.22, 25.92], [-2.78, 8.04, 25.7], [-3.98, 7.19, 26.72], [-1.6, 8.73, 26.82], [0.85, 4.23, 7.19], [-6.26, 6.59, 7.19], [2.7, 2.7, 8.14], [5.4, 5.41, 8.19], [4.11, 4.53, 9.1], [-9.52, 6.28, 9.11], [1.27, 3.52, 10.09], [-6.68, 7.3, 10.09], [2.7, 5.41, 11.07], [-5.41, 8.11, 11.06], [-6.19, 9.36, 12.06], [0.78, 1.45, 12.05], [-7.33, 6.84, 13.05], [1.93, 3.98, 13.05], [0.0, 0.0, 14.04], [2.7, 2.7, 14.04], [1.43, 1.93, 15.03], [-6.84, 8.89, 15.03], [-6.84, 6.18, 16.02], [1.43, 4.63, 16.02], [0.0, 2.7, 17.0], [-8.11, 5.41, 17.0], [-8.89, 6.68, 17.99], [3.48, 4.13, 17.99], [0.78, 4.13, 18.98], [-6.18, 6.68, 18.98], [2.7, 2.7, 19.96], [0.0, 0.0, 19.96], [4.13, 4.63, 20.95], [-9.54, 6.18, 20.95], [1.33, 3.47, 21.93], [-6.62, 7.32, 21.98], [2.72, 5.44, 22.97], [-5.41, 8.12, 23.01], [-6.23, 9.41, 23.97], [0.75, 1.42, 23.96], [-7.08, 6.91, 24.76], [1.77, 3.84, 24.81], [-5.44, 10.87, 25.94], [2.76, 2.66, 25.73], [-8.98, 6.97, 26.8], [3.73, 3.68, 26.82], [-4.56, 4.23, 7.19], [-0.86, 1.18, 7.19], [-2.71, 2.7, 8.14], [-0.0, 5.41, 8.19], [-1.3, 4.53, 9.1], [1.29, 6.28, 9.11], [-4.14, 3.52, 10.09], [-1.27, 1.89, 10.09], [-2.71, 5.41, 11.07], [-0.0, 2.7, 11.06], [-0.78, 3.96, 12.06], [0.78, 6.86, 12.05], [-1.93, 1.43, 13.05], [-3.48, 3.98, 13.05], [0.0, 5.41, 14.04], [-2.7, 2.7, 14.04], [1.43, 7.33, 15.03], [-1.43, 3.48, 15.03], [-1.43, 0.78, 16.02], [-3.98, 4.63, 16.02], [0.0, 8.11, 17.0], [2.7, 5.41, 17.0], [1.93, 6.68, 17.99], [-1.93, 4.13, 17.99], [-4.63, 4.13, 18.98], [-0.78, 1.27, 18.98], [-2.7, 2.7, 19.96], [0.0, 5.41, 19.96], [-1.27, 4.63, 20.95], [1.27, 6.18, 20.95], [-4.16, 3.47, 21.92], [-1.24, 1.94, 21.97], [-2.73, 5.33, 22.97], [0.05, 2.72, 22.93], [-0.76, 4.0, 23.83], [0.79, 6.81, 23.8], [-2.16, 1.27, 25.37], [-3.27, 4.16, 25.3], [0.03, 5.48, 25.8], [-2.72, 2.72, 26.28], [-4.49, 2.26, 26.7], [-1.08, 3.49, 26.74], [-1.86, 6.16, 40.75], [-1.12, 3.66, 40.12], [0.69, 5.47, 39.14], [-1.81, 6.21, 38.09], [-1.07, 3.71, 37.2], [0.75, 5.53, 36.25], [-1.74, 6.28, 35.29], [-1.02, 3.76, 34.33], [0.82, 5.58, 33.29], [-1.68, 6.31, 32.43], [-0.95, 3.82, 31.48], [0.91, 5.66, 30.39], [-1.65, 6.28, 29.6], [-0.85, 3.77, 28.67], [-5.11, 9.4, 40.75], [-4.37, 6.9, 40.12], [-2.56, 8.71, 39.14], [-5.05, 9.46, 38.09], [-4.31, 6.95, 37.2], [-2.49, 8.78, 36.25], [-4.98, 9.52, 35.29], [-4.26, 7.0, 34.33], [-2.45, 8.81, 33.34], [-4.94, 9.52, 32.41], [-4.15, 6.97, 31.46], [-2.4, 8.89, 30.48], [-4.86, 9.65, 29.5], [-4.14, 7.13, 28.7], [-6.19, 5.07, 40.75], [-0.04, 7.98, 40.12], [-3.64, 4.38, 39.14], [-6.14, 5.13, 38.09], [0.01, 8.03, 37.2], [-3.57, 4.45, 36.25], [-6.07, 5.2, 35.29], [0.06, 8.08, 34.33], [-3.52, 4.46, 33.22], [-6.03, 5.21, 32.38], [-5.3, 2.71, 31.32], [-3.47, 4.4, 30.27], [-5.97, 5.26, 29.41], [-5.55, 2.72, 28.33], [-2.95, 1.83, 40.75], [3.2, 4.74, 40.12], [-0.39, 1.14, 39.14], [-2.89, 1.89, 38.09], [3.25, 4.79, 37.2], [-0.33, 1.21, 36.25], [-2.82, 1.95, 35.29], [3.31, 4.84, 34.33], [-0.32, 1.23, 33.32], [-2.79, 1.98, 32.31], [3.35, 4.82, 31.51], [-0.35, 1.24, 30.43], [-2.7, 1.87, 29.08], [3.38, 4.62, 28.65], [1.38, 2.91, 40.75], [-8.69, 5.82, 40.12], [-6.88, 7.63, 39.14], [1.43, 2.97, 38.09], [-8.64, 5.87, 37.2], [-6.81, 7.7, 36.25], [1.5, 3.04, 35.29], [-8.59, 5.92, 34.33], [-6.76, 7.71, 33.37], [1.52, 3.03, 32.52], [-8.55, 5.96, 31.48], [-6.65, 7.73, 30.53], [1.54, 3.08, 29.81], [-8.5, 6.15, 28.65]], "largest_force_eV_per_A": 0.067}, "run_times": ["structure search with the learned potential PET-MAD and D3 (196 atoms): 573 s on 16 vCPUs (AMD EPYC).", "r²SCAN+rVV10 potentials and edges of a bulk crystal in our DFT code (12 atoms): 6 s on 16 vCPUs (AMD EPYC).", "HSE06 band edges of a bulk crystal in our DFT code (12 atoms): 15 s on 16 vCPUs (Intel Xeon).", "r²SCAN+rVV10 relaxation of a slab in our DFT code, 5 runs (70 to 196 atoms): 81 to 1,046 s each on 16 vCPUs (Intel Xeon).", "r²SCAN+rVV10 single point of a slab in our DFT code, 2 runs (196 atoms): 412 to 548 s each on 60 vCPUs (AMD EPYC).", "r²SCAN+rVV10 single point of a slab in our DFT code, 3 runs (70 to 126 atoms): 119 to 283 s each on 16 vCPUs (Intel Xeon)."]}